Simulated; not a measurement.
{"property": "wetting of a surface by a metal: the energies of its first pseudomorphic layers", "metal": "Ti", "substrate": "Ag(111)", "series": ["Whole layers on Ag(111), by the metal", "Whole layers of Ti, by the substrate"], "slab": "The slab was cut from the bulk crystal, and its lowest 2 atoms are held. Its cell has 8 atoms.", "method": "Plane-wave PAW DFT, with a dipole correction, a 17×17 k-mesh and 0.15 eV of Gaussian smearing, from which the energies are extrapolated to none. r²SCAN+rVV10 (cutoff 450 eV) chose the structures. PBEsol (420 eV), rev-vdW-DF2 (420 eV) and RPBE (420 eV) relaxed those again wherever they give a value, with no wider search. Each of these has its own lattice constant. In the DFT code each final energy had a search for lower electronic states with collinear spins, which doesn't try every magnetic order. There is no spin–orbit, zero-point or thermal term, and no vibrations were calculated. The free atom is in each method's lowest state, which needn't be the real atom's.", "search": "Each layer has one atom in the face's smallest cell. It was relaxed from each deep hollow of the best stack so far. Each method then relaxed the best again from a shifted start with no symmetry, while the other places may be saddles. The buried layer began as the first, with its atom and the substrate's top one swapped. The face's smallest cell allows nothing with a longer period, such as a slightly denser or looser layer, a dislocation, a ripple, or an alloy or antiferromagnetic order within a layer, any of which could lie lower. The clean face is unreconstructed too, which favours wetting where the real one reconstructs.", "definitions": "A layer's energy is the best stack's with it less the best without it, for each atom, over the unstrained bulk metal. If the first is negative, a whole layer is lower than large islands on this bare surface, so the metal wets it in equilibrium. If it's positive, this pseudomorphic layer alone doesn't wet.", "known_errors": "This method missed our own mark against measurements. In r²SCAN+rVV10 the first layer's sign gave the observed growth in 29 of 35 pairs, and wrongly said 'wets' in 1 and 'does not wet' in 5, while guessing that metals alone are wetted gets 29. Most of the latter misses are cobalt's. Real growth needn't be in equilibrium, and no nitride or carbide was among those pairs. On twelve of their own faces, metals' layers, which should be zero, were within 0.04 eV of it (about 1% of their cohesive energies). The smallest cell can hold a layer that isn't stable. Growing a stack layer by layer can miss a lower one. ", "layers'_energies_over_the_bulk_metal_eV": {"layer 1": {"r²SCAN+rVV10": 0.73, "PBEsol": 0.69, "rev-vdW-DF2": 0.72, "RPBE": 0.82}, "layer 2": {"r²SCAN+rVV10": -0.27, "PBEsol": -0.2, "rev-vdW-DF2": -0.22, "RPBE": -0.26}, "layer 3": {"r²SCAN+rVV10": 0.14, "PBEsol": 0.07, "rev-vdW-DF2": 0.07, "RPBE": 0.11}}, "agreement_on_the_sign": {"layer 1": "all 4 methods agree", "layer 2": "all 4 methods agree", "layer 3": "all 4 methods agree"}, "first_layer's_change_of_the_surface_energy_J_per_m2": {"r²SCAN+rVV10": 1.62, "PBEsol": 1.55, "rev-vdW-DF2": 1.58, "RPBE": 1.7}, "first_layer's_binding_against_free_atoms_eV": {"r²SCAN+rVV10": 4.15, "PBEsol": 5.13, "rev-vdW-DF2": 4.66, "RPBE": 4.0}, "first_layer_buried_under_the_substrate's_top_layer_over_lying_on_it_eV": {"r²SCAN+rVV10": -0.47, "PBEsol": -0.58, "rev-vdW-DF2": -0.59, "RPBE": -0.62}, "free_atom's_unpaired_electrons": {"r²SCAN+rVV10": 4.0, "PBEsol": 4.0, "rev-vdW-DF2": 3.5, "RPBE": 3.7}, "bulk_metal_cohesive_energy_eV": {"r²SCAN+rVV10": 4.87, "PBEsol": 5.82, "rev-vdW-DF2": 5.38, "RPBE": 4.81}, "in_r²SCAN+rVV10": {"surface_cell_ang": [[2.883, 0.0], [1.441, 2.497]], "bulk_metal": "hcp, with a = 2.928 Å and c = 4.625 Å", "principal_strains_of_the_layers_percent": {"against its own hcp (0001)": [-1.5, -1.5]}, "clean_slab": {"work_function_eV": 4.48}, "with 1 layer": {"neighbours_beneath_from_the_first_layer_up": ["3 Ag at 2.88 Å, and straight above Ag at a depth of 7.10 Å"], "top_layer's_other_places_over_this_one_eV": {"3 Ag at 2.88 Å, and straight above Ag at a depth of 4.75 Å": 0.01}, "bader_charges_from_the_first_layer_up_e": [0.37], "Hirshfeld_moments_from_the_first_layer_up_muB": [1.08], "top_layer's_d_band_centre_within_-10_to_8_eV_of_the_Fermi_level_eV": 1.05, "work_function_eV": 4.42, "atoms_ang": ["Ag 1.441 0.832 2.000", "Ag 2.883 1.664 4.354", "Ag 0.003 0.002 6.705", "Ag 1.447 0.836 9.062", "Ag 2.891 1.669 11.416", "Ag 0.010 0.006 13.774", "Ag 1.453 0.839 16.136", "Ag 2.896 1.672 18.520", "Ti 4.337 2.504 20.870"]}, "with 2 layers": {"neighbours_beneath_from_the_first_layer_up": ["1 Ag at 2.89 Å and 2 Ag at 2.90 Å, and straight above Ag at a depth of 7.12 Å", "3 Ti at 2.74 Å, and straight above Ag at a depth of 6.93 Å"], "top_layer's_other_places_over_this_one_eV": {"3 Ti at 2.75 Å, and straight above Ag at a depth of 4.56 Å": 0.01}, "Hirshfeld_moments_from_the_first_layer_up_muB": [0.54, -1.43], "top_layer's_d_band_centre_within_-10_to_8_eV_of_the_Fermi_level_eV": 1.25, "work_function_eV": 4.09, "atoms_ang": ["Ag 1.441 0.832 2.000", "Ag 2.883 1.664 4.354", "Ag 0.000 0.000 6.706", "Ag 1.441 0.832 9.063", "Ag 2.882 1.665 11.417", "Ag -0.001 0.001 13.776", "Ag 1.441 0.833 16.136", "Ag 2.884 1.667 18.522", "Ti 4.328 2.500 20.892", "Ti 5.769 3.333 23.070"]}, "with 3 layers": {"neighbours_beneath_from_the_first_layer_up": ["3 Ag at 2.89 Å, and straight above Ag at a depth of 7.10 Å", "3 Ti at 2.84 Å, and straight above Ag at a depth of 7.05 Å", "3 Ti at 2.81 Å, and straight above Ti at a depth of 4.57 Å"], "top_layer's_other_places_over_this_one_eV": {"3 Ti at 2.81 Å, and straight above Ag at a depth of 6.95 Å": 0.02}, "Hirshfeld_moments_from_the_first_layer_up_muB": [-0.28, 0.13, -1.28], "top_layer's_d_band_centre_within_-10_to_8_eV_of_the_Fermi_level_eV": 1.27, "work_function_eV": 4.17, "atoms_ang": ["Ag 1.441 0.832 2.000", "Ag 2.883 1.664 4.354", "Ag 0.000 -0.001 6.705", "Ag 1.442 0.830 9.062", "Ag 2.884 1.661 11.416", "Ag 0.001 -0.004 13.773", "Ag 1.442 0.827 16.131", "Ag 2.882 1.658 18.515", "Ti 4.322 2.489 20.874", "Ti 5.763 3.320 23.181", "Ti 8.646 4.984 25.447"]}, "with the buried layer": {"top_atoms_ang": ["Ag 0.000 0.001 13.779", "Ag 1.441 0.833 16.160", "Ti 2.882 1.666 18.509", "Ag 5.765 3.330 20.815"]}}, "run_times": ["r²SCAN+rVV10 relaxation of a bulk metal in the DFT code, 2 runs (1 to 2 atoms): 8 to 12 s each on 8 vCPUs (AMD EPYC).", "r²SCAN+rVV10 relaxation of a clean slab (8 atoms): 63 s on 16 vCPUs (AMD EPYC).", "r²SCAN+rVV10 relaxation of whole layers, with the search for lower states, in the DFT code, 8 runs (9 to 11 atoms): 209 to 624 s each on 8 vCPUs (AMD EPYC).", "r²SCAN+rVV10 relaxation of whole layers from a shifted start, with no symmetry, in the DFT code, 4 runs (9 to 11 atoms): 46 to 153 s each on 8 vCPUs (AMD EPYC).", "PBEsol relaxation of a bulk metal in the DFT code, 2 runs (1 to 2 atoms): 8 to 9 s each on 8 vCPUs (AMD EPYC).", "PBEsol relaxation of a clean slab (8 atoms): 5 s on 16 vCPUs (AMD EPYC).", "PBEsol relaxation of whole layers, with the search for lower states, in the DFT code, 4 runs (9 to 11 atoms): 119 to 232 s each on 8 vCPUs (AMD EPYC).", "PBEsol relaxation of whole layers from a shifted start, with no symmetry, in the DFT code, 4 runs (9 to 11 atoms): 66 to 121 s each on 8 vCPUs (AMD EPYC).", "rev-vdW-DF2 relaxation of a bulk metal in the DFT code, 2 runs (1 to 2 atoms): 6 to 9 s each on 8 vCPUs (AMD EPYC).", "rev-vdW-DF2 relaxation of a clean slab (8 atoms): 5 s on 16 vCPUs (AMD EPYC).", "rev-vdW-DF2 relaxation of whole layers, with the search for lower states, in the DFT code, 4 runs (9 to 11 atoms): 142 to 334 s each on 8 vCPUs (AMD EPYC).", "rev-vdW-DF2 relaxation of whole layers from a shifted start, with no symmetry, in the DFT code, 4 runs (9 to 11 atoms): 42 to 123 s each on 8 vCPUs (AMD EPYC).", "RPBE relaxation of a bulk metal in the DFT code, 2 runs (1 to 2 atoms): 8 to 9 s each on 8 vCPUs (AMD EPYC).", "RPBE relaxation of a clean slab (8 atoms): 5 s on 16 vCPUs (AMD EPYC).", "RPBE relaxation of whole layers, with the search for lower states, in the DFT code, 4 runs (9 to 11 atoms): 99 to 397 s each on 8 vCPUs (AMD EPYC).", "RPBE relaxation of whole layers from a shifted start, with no symmetry, in the DFT code, 4 runs (9 to 11 atoms): 35 to 121 s each on 8 vCPUs (AMD EPYC).", "r²SCAN+rVV10 single point of a clean slab, with the search for lower states, in the DFT code (8 atoms): 64 s on 16 vCPUs (AMD EPYC).", "r²SCAN+rVV10 states of a free atom in the DFT code (1 atoms): 146 s on 8 vCPUs (AMD EPYC).", "PBEsol single point of a clean slab, with the search for lower states, in the DFT code (8 atoms): 34 s on 16 vCPUs (AMD EPYC).", "PBEsol states of a free atom in the DFT code (1 atoms): 24 s on 8 vCPUs (AMD EPYC).", "rev-vdW-DF2 single point of a clean slab, with the search for lower states, in the DFT code (8 atoms): 40 s on 16 vCPUs (AMD EPYC).", "rev-vdW-DF2 states of a free atom in the DFT code (1 atoms): 72 s on 8 vCPUs (AMD EPYC).", "RPBE single point of a clean slab, with the search for lower states, in the DFT code (8 atoms): 42 s on 16 vCPUs (AMD EPYC).", "RPBE states of a free atom in the DFT code (1 atoms): 65 s on 8 vCPUs (AMD EPYC)."]}